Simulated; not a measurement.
{"material": "Pm-3m CoAl(100) on P2₁/c ZnAs₂(100)", "family": "metals on semiconductors and insulators", "design": {"substrate": "ZnAs2", "film": "CoAl", "fit": 1}, "method": "One abrupt interface between two stoichiometric slabs in vacuum, at 0 K, with the film strained to the substrate. Indices are on the axes of each space group's standard setting. Each crystal was relaxed beforehand in r²SCAN+rVV10 in VASP. The learned potential PET-MAD ranked its faces and endings, and with D3 chose the arrangement, and but for magnetic metals and some other magnets set the film's thinning and inner displacements and each slab's far face, which DFT holds as they are. r²SCAN+rVV10 in our DFT code (PAW, 480 eV, dipole correction) relaxed up to 6 Å on each side of the interface, and the same atoms of each slab alone, for up to three pairs of endings. The values are those of the pair with the highest work of separation less the cost of its two cuts, which is the potential's less what the bare slabs gain in DFT. Band edges are those of the unstrained bulk crystals in HSE06, plus any spin–orbit shift from r²SCAN in VASP, lined up by the atoms' potentials in each slab's middle, and followed to the interface along any field there.", "check_against_measurements": {"summary": "The barriers were compared with published measurements on 249 pairs, whatever face was measured and with a pair's two barriers related by its measured gap, and were 0.45 eV off for electrons and 0.53 for holes (root mean square), with the largest misses on wide gaps. Their differences between two substrates under one metal beat predicting none, though for electrons only narrowly without the gaps of over 5 eV, but those between two metals on one substrate didn't: they were 0.44 eV off against 0.38, though 70% of those measured at 0.2 eV or more had the right sign. The works were compared with those of 62 pairs, mostly from liquid drops on ceramics or glass and then raised by 28% (the median by which the solid metals' calculated surface energies exceed their liquids' measured surface tensions), and were 0.76 J/m² too high on average, most of all on nitrides, SiC and diamond, and their differences were worse than predicting none (1.04 against 0.54 J/m²). The dipole is unchecked. Where two metals' barriers were calculated to differ by 0.65 eV or more, the measured difference was typically a third of that, so a ranking of metals is the calculation's, and may not hold in real contacts. The 25 electron barriers that were calculated at 0.6 eV or less, with 1.5 eV or more for holes, were 0.5 eV too low on average. About a fifth of the library was added after this comparison: most of its magnets, ordered alloys and semimetals, every crystal of over 24 atoms, and those with Pr, Nd or a noble gas. Eleven electron barriers with those metals, seven of them Cr's, were then 0.77 eV off, or 0.43 without Cr on BN, which was 2.2 eV too low. Three more were stopped unfinished.", "properties": {"electron barrier": {"bar": "missed, with an error in a change of substrate of 0.63 eV, against a bar of 0.40 and 1.31 for predicting no change", "least_change_taken_as_resolved": "0.65 eV"}, "hole barrier": {"bar": "missed, with an error in a change of substrate of 0.80 eV, against a bar of 0.40 and 1.71 for predicting no change", "least_change_taken_as_resolved": "0.8 eV"}}, "failed": {"a barrier's change between two metals on one substrate": "an error of 0.44 eV, against a bar of 0.40 and 0.38 for predicting no change", "work of separation": "an error in a change of 1.04 J/m², against a bar of 0.45 and 0.54 for predicting no change"}}, "known_limit": "Against measurements of liquid metals on crystals with a gap, this method's works of separation did worse than predicting no change. They are those of ideal, clean faces, and can be many times the measured ones, above all on diamond, SiC and nitrides.", "warnings": ["Nothing tests how far the two crystals would react in time, or whether this interface could be grown. Other faces, endings or oxygen contents can give very different values."], "caution": "Some of these results are doubtful; see the notes after them.", "substrate": {"formula": "ZnAs2", "space_group": "P2_1/c", "lattice_lengths_A": [9.262, 7.651, 7.978], "face": "(100)", "cells_in_the_ending": 1, "outer_planes_before_relaxing": "Zn₂As₂, As₄ at 1.3 Å, Zn₂As₂ at 2.8 Å", "on_the_relaxed_bare_face": "each element's outermost atom lies at a depth of 0.0 Å for As and 0.5 Å for Zn", "hse06_gap_eV": 0.88, "r2scan_rvv10_gap_without_spin_orbit_coupling_eV": 0.49, "spin_orbit_coupling_included": true, "bare_ionisation_energy_eV": 4.61, "bare_electron_affinity_eV": 3.73}, "film": {"formula": "CoAl", "space_group": "Pm-3m", "lattice_lengths_A": [2.817, 2.817, 2.817], "face": "(100)", "cells_in_the_ending": 1, "outer_planes_before_relaxing": "Co, Al at 1.4 Å, Co at 2.8 Å", "on_the_relaxed_bare_face": "each element's outermost atom lies at a depth of 0.0 Å for Co and 1.3 Å for Al", "note": "The lattice lengths are the unstrained crystal's, and the bare levels the strained film's.", "bare_work_function_eV": 4.46}, "fit": "8 cells of CoAl(100) on 1 of ZnAs₂(100), with [01-1] along [010], in 61.0 Å² and 152 atoms; the film is strained by +0.1% and −4.0% in the plane and +1.7% along its normal", "values": {"electron_barrier_eV": 0.24, "hole_barrier_eV": 0.64, "work_of_separation_J_per_m2": 3.13, "shortest_distance_across_A": 2.26, "interface_dipole_eV": 0.49}, "standard_errors": {"electron_barrier_eV": 0.2, "hole_barrier_eV": 0.2, "interface_dipole_eV": 0.2}, "definitions": {"electron_barrier_eV": "The substrate's conduction edge less the Fermi level.", "hole_barrier_eV": "The Fermi level less the substrate's valence edge.", "work_of_separation_J_per_m2": "The energy to part the interface into two relaxed slabs, with the film still strained.", "shortest_distance_across_A": "The shortest distance between an atom of the substrate and one of the film.", "interface_dipole_eV": "How far joining raises the film's levels against the substrate's, from where a common vacuum level puts them.", "standard_errors": "Rough allowances for tied endings, a field in a slab, charge in r²SCAN's bands or a semimetal's gap on the k-mesh. They aren't statistical, and leave out the method's own error."}, "search": ["the learned potential PET-MAD, with D3's dispersion, relaxed 32 placings of 2 pairs of endings, and has a work of separation of 3.28 J/m² for this one", "ZnAs₂ ends, before relaxing and in one cell of its face, in Zn₂As₂, As₄ at 1.3 Å, Zn₂As₂ at 2.8 Å", "CoAl ends, before relaxing and in one cell of its face, in Co, Al at 1.4 Å, Co at 2.8 Å"], "other_endings": [], "bonding": "shortest distance across 2.26 Å (Co–As, the film's atom first); contacts within 1.17 times their covalent radii and 0.7 Å of both atoms' shortest: Co–As 19.7 per nm² at 2.26–2.68 Å, Co–Zn 13.1 per nm² at 2.38–2.44 Å, Al–As 3.3 per nm² at 2.75 Å, Al–Zn 3.3 per nm² at 2.76 Å", "structure": {"cell_A": [[7.651, 0.0, 0.0], [0.0, 7.978, 0.0], [0.0, 0.0, 53.76]], "symbols": "Zn Zn As As As As As As Zn Zn As As As As Zn Zn As As As As As As Zn Zn Zn Zn As As As As As As Zn Zn As As As As Zn Zn As As As As As As Zn Zn Zn Zn As As As As As As Zn Zn As As As As Zn Zn As As As As As As Zn Zn Al Co Al Co Al Co Al Co Al Co Al Co Al Co Al Co Al Co Al Co Al Co Al Co Al Co Al Co Al Co Al Co Al Co Al Co Al Co Al Co Al Co Al Co Al Co Al Co Al Co Al Co Al Co Al Co Al Co Al Co Al Co Al Co Al Co Al Co Al Co Al Co Al Co Al Co Al Co Al Co", "substrate_atoms": 72, "positions_from_the_learned_potential_A": [[4.9, 4.98, 7.76], [6.58, 0.99, 7.76], [4.22, 0.97, 7.21], [7.25, 4.96, 7.21], [3.85, 2.94, 8.63], [7.62, 6.94, 8.63], [3.89, 7.01, 8.69], [7.59, 3.02, 8.69], [1.9, 6.97, 10.1], [1.92, 2.98, 10.1], [5.69, 3.0, 10.25], [5.79, 6.99, 10.26], [1.95, 4.98, 11.43], [1.87, 0.99, 11.43], [5.75, 1.01, 11.6], [5.72, 4.99, 11.6], [3.74, 1.01, 12.99], [0.09, 5.0, 12.99], [3.77, 4.97, 13.04], [0.06, 0.98, 13.04], [3.25, 6.99, 14.32], [0.57, 3.0, 14.32], [3.05, 2.98, 14.36], [0.77, 6.97, 14.36], [4.6, 6.98, 16.36], [6.88, 2.99, 16.36], [4.4, 2.98, 16.39], [7.08, 6.96, 16.39], [3.88, 4.99, 17.68], [7.59, 1.01, 17.68], [3.91, 0.97, 17.72], [7.57, 4.96, 17.72], [1.91, 0.99, 19.14], [1.92, 4.98, 19.14], [5.7, 4.98, 19.27], [5.77, 0.99, 19.27], [1.95, 6.98, 20.49], [1.88, 2.99, 20.49], [5.74, 2.99, 20.62], [5.73, 6.98, 20.62], [3.74, 3.01, 22.04], [0.09, 7.0, 22.04], [3.77, 6.97, 22.08], [0.06, 2.98, 22.08], [3.25, 1.01, 23.37], [0.57, 5.0, 23.37], [3.05, 4.98, 23.4], [0.77, 0.99, 23.4], [4.6, 1.0, 25.4], [6.88, 4.99, 25.4], [4.4, 4.97, 25.43], [7.08, 0.98, 25.43], [3.88, 6.99, 26.72], [7.59, 3.0, 26.72], [3.91, 2.97, 26.76], [7.57, 6.96, 26.76], [1.91, 2.99, 28.21], [1.91, 6.97, 28.22], [5.71, 6.99, 28.29], [5.77, 3.0, 28.29], [1.93, 0.99, 29.61], [1.89, 4.98, 29.61], [5.76, 5.0, 29.57], [5.72, 1.01, 29.57], [3.86, 5.02, 31.05], [7.62, 1.03, 31.05], [3.86, 0.98, 31.08], [7.61, 4.97, 31.08], [3.81, 3.01, 32.48], [0.04, 6.99, 32.49], [3.79, 6.97, 32.38], [0.06, 2.99, 32.38], [3.84, 3.0, 46.55], [3.84, 4.99, 45.18], [3.84, 3.0, 43.71], [3.84, 4.99, 42.29], [3.84, 3.0, 40.87], [3.84, 4.99, 39.44], [3.84, 3.0, 38.02], [3.84, 5.0, 36.6], [3.85, 3.0, 35.24], [3.82, 5.0, 33.69], [0.01, 3.0, 46.55], [0.01, 4.99, 45.18], [0.01, 3.0, 43.71], [0.01, 4.99, 42.29], [0.01, 3.0, 40.87], [0.01, 4.99, 39.44], [0.01, 3.0, 38.02], [0.01, 4.98, 36.6], [0.0, 3.0, 35.14], [0.03, 4.98, 33.68], [1.92, 1.0, 46.55], [1.92, 3.0, 45.18], [1.92, 1.0, 43.71], [1.93, 3.0, 42.29], [1.92, 1.0, 40.87], [1.92, 3.0, 39.44], [1.92, 1.0, 38.01], [1.91, 3.0, 36.62], [1.93, 1.0, 35.12], [1.99, 3.0, 33.82], [3.84, 6.99, 46.55], [3.84, 1.0, 45.18], [3.84, 6.98, 43.71], [3.84, 1.0, 42.29], [3.84, 6.99, 40.87], [3.84, 1.0, 39.44], [3.84, 6.99, 38.02], [3.84, 0.99, 36.6], [3.84, 6.99, 35.14], [3.82, 0.99, 33.68], [5.75, 1.0, 46.55], [5.75, 3.0, 45.18], [5.75, 1.0, 43.71], [5.75, 3.0, 42.29], [5.75, 1.0, 40.87], [5.75, 3.0, 39.44], [5.75, 1.0, 38.01], [5.76, 3.0, 36.61], [5.75, 1.0, 35.09], [5.68, 3.0, 33.77], [0.01, 6.99, 46.55], [0.01, 1.0, 45.18], [0.01, 6.98, 43.71], [0.01, 1.0, 42.29], [0.01, 6.99, 40.87], [0.01, 1.0, 39.44], [0.01, 6.99, 38.02], [0.01, 1.01, 36.6], [0.0, 6.98, 35.24], [0.03, 1.01, 33.69], [1.92, 4.99, 46.55], [1.92, 6.98, 45.18], [1.92, 4.99, 43.71], [1.93, 6.99, 42.29], [1.92, 4.99, 40.87], [1.92, 6.99, 39.44], [1.92, 4.99, 38.01], [1.94, 6.99, 36.62], [1.92, 4.99, 35.12], [1.86, 6.98, 33.82], [5.75, 4.99, 46.55], [5.75, 6.98, 45.18], [5.75, 4.99, 43.71], [5.75, 6.99, 42.29], [5.75, 4.99, 40.87], [5.75, 6.99, 39.44], [5.75, 4.99, 38.01], [5.74, 6.99, 36.61], [5.75, 4.99, 35.09], [5.82, 6.98, 33.77]], "relaxed_positions_A": [[4.9, 4.98, 7.76], [6.58, 0.99, 7.76], [4.22, 0.97, 7.21], [7.25, 4.96, 7.21], [3.85, 2.94, 8.63], [7.62, 6.94, 8.63], [3.89, 7.01, 8.69], [7.59, 3.02, 8.69], [1.9, 6.97, 10.1], [1.92, 2.98, 10.1], [5.69, 3.0, 10.25], [5.79, 6.99, 10.26], [1.95, 4.98, 11.43], [1.87, 0.99, 11.43], [5.75, 1.01, 11.6], [5.72, 4.99, 11.6], [3.74, 1.01, 12.99], [0.09, 5.0, 12.99], [3.77, 4.97, 13.04], [0.06, 0.98, 13.04], [3.25, 6.99, 14.32], [0.57, 3.0, 14.32], [3.05, 2.98, 14.36], [0.77, 6.97, 14.36], [4.6, 6.98, 16.36], [6.88, 2.99, 16.36], [4.4, 2.98, 16.39], [7.08, 6.96, 16.39], [3.88, 4.99, 17.68], [7.59, 1.01, 17.68], [3.91, 0.97, 17.72], [7.57, 4.96, 17.72], [1.91, 0.99, 19.14], [1.92, 4.98, 19.14], [5.7, 4.98, 19.27], [5.77, 0.99, 19.27], [1.95, 6.98, 20.49], [1.88, 2.99, 20.49], [5.74, 2.99, 20.62], [5.73, 6.98, 20.62], [3.74, 3.01, 22.04], [0.09, 7.0, 22.04], [3.77, 6.97, 22.08], [0.06, 2.98, 22.08], [3.25, 1.01, 23.37], [0.57, 5.0, 23.37], [3.05, 4.98, 23.4], [0.77, 0.99, 23.4], [4.6, 1.0, 25.4], [6.88, 4.99, 25.4], [4.4, 4.97, 25.43], [7.08, 0.98, 25.43], [3.88, 6.99, 26.72], [7.59, 3.0, 26.72], [3.91, 2.97, 26.76], [7.57, 6.96, 26.76], [1.92, 2.99, 28.24], [1.91, 6.98, 28.24], [5.71, 6.98, 28.29], [5.77, 2.99, 28.29], [1.93, 0.99, 29.63], [1.9, 4.98, 29.63], [5.75, 4.99, 29.57], [5.73, 1.0, 29.57], [3.85, 5.01, 31.06], [7.63, 1.02, 31.06], [3.86, 0.98, 31.09], [7.62, 4.96, 31.09], [3.83, 3.0, 32.52], [0.02, 6.99, 32.52], [3.82, 6.98, 32.41], [0.02, 2.99, 32.41], [3.83, 2.99, 46.63], [3.83, 4.99, 45.26], [3.83, 2.99, 43.79], [3.84, 4.99, 42.37], [3.83, 3.0, 40.95], [3.83, 4.99, 39.51], [3.83, 3.0, 38.07], [3.84, 5.0, 36.63], [3.84, 2.99, 35.27], [3.82, 5.0, 33.74], [0.01, 2.99, 46.63], [0.01, 4.99, 45.26], [0.01, 2.99, 43.79], [0.01, 4.99, 42.37], [0.01, 3.0, 40.95], [0.01, 4.99, 39.51], [0.01, 3.0, 38.07], [0.01, 4.98, 36.63], [0.0, 3.0, 35.17], [0.03, 4.98, 33.73], [1.92, 1.0, 46.63], [1.92, 2.99, 45.26], [1.92, 1.0, 43.79], [1.92, 3.0, 42.37], [1.92, 1.0, 40.95], [1.92, 3.0, 39.51], [1.92, 1.0, 38.06], [1.91, 3.0, 36.66], [1.92, 1.0, 35.15], [1.99, 3.0, 33.84], [3.83, 6.98, 46.63], [3.83, 1.0, 45.26], [3.83, 6.98, 43.79], [3.84, 1.0, 42.37], [3.83, 6.98, 40.95], [3.83, 1.0, 39.51], [3.83, 6.98, 38.07], [3.84, 0.99, 36.63], [3.84, 6.98, 35.17], [3.81, 0.99, 33.73], [5.75, 1.0, 46.63], [5.75, 2.99, 45.26], [5.75, 1.0, 43.79], [5.75, 3.0, 42.37], [5.75, 1.0, 40.95], [5.75, 3.0, 39.51], [5.75, 1.0, 38.06], [5.76, 3.0, 36.66], [5.75, 1.0, 35.13], [5.68, 3.0, 33.81], [0.01, 6.98, 46.63], [0.01, 1.0, 45.26], [0.01, 6.98, 43.79], [0.01, 1.0, 42.37], [0.01, 6.98, 40.95], [0.01, 1.0, 39.51], [0.01, 6.98, 38.07], [0.01, 1.01, 36.63], [0.0, 6.98, 35.27], [0.03, 1.01, 33.74], [1.92, 4.99, 46.63], [1.92, 6.98, 45.26], [1.92, 4.99, 43.79], [1.92, 6.98, 42.37], [1.92, 4.99, 40.95], [1.92, 6.98, 39.51], [1.92, 4.99, 38.06], [1.93, 6.98, 36.66], [1.92, 4.99, 35.15], [1.85, 6.98, 33.84], [5.75, 4.99, 46.63], [5.75, 6.98, 45.26], [5.75, 4.99, 43.79], [5.75, 6.98, 42.37], [5.75, 4.99, 40.95], [5.75, 6.98, 39.51], [5.75, 4.99, 38.06], [5.74, 6.98, 36.66], [5.75, 4.99, 35.13], [5.81, 6.98, 33.81]], "largest_force_eV_per_A": 0.019}, "notes_on_the_results": {"warnings": ["The Fermi level has reached r²SCAN's own conduction band, whose carriers hold it back, so the barriers are less sure. The edges are read just behind the relaxed atoms."]}, "run_times": ["structure search with the learned potential PET-MAD and D3 (152 atoms): 267 s on 16 vCPUs (AMD EPYC).", "r²SCAN+rVV10 potentials and edges of a bulk crystal in our DFT code (24 atoms): 14 s on 16 vCPUs (AMD EPYC).", "HSE06 band edges of a bulk crystal in our DFT code (24 atoms): 10 s on 60 vCPUs (AMD EPYC).", "r²SCAN+rVV10 relaxation of a slab in our DFT code, 3 runs (72 to 152 atoms): 57 to 369 s each on 16 vCPUs (AMD EPYC, Intel Xeon).", "r²SCAN+rVV10 single point of a slab in our DFT code, 3 runs (72 to 152 atoms): 214 to 553 s each on 16 vCPUs (Intel Xeon)."]}